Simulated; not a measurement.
{"formula": "Ba10N5ClF4", "space_group": "R-3m", "property": "orbital make-up of the electronic states", "method": {"name": "r²SCAN, with Löwdin's projections of the states", "program": "our DFT code", "known_error": "In our tests on 61 crystals, our DFT code and VASP agreed within 0.05 eV on a centre and 1 point on a share nine times in ten, but another choice of orbitals often changes a share by 10 to 60% of itself, and typically moves a centre by 0.1 eV, or by 0.3 for an early metal's d and 0.7 for a metal's p."}, "notes": ["Our DFT code projects the states on free atoms' orbitals, made orthogonal by Löwdin's method, and our own script averages over energy, so counts and shares are approximate.", "A shell's centre is the mean energy of the middle 80% of its filled states, over all its element's atoms, and its marks are the means around their 10% and 90% points. Its count includes its share of the bonds, so a formally empty shell has one too.", "What a shell has below the lowest energy that is counted, as in the 2s bands of N, O and F, is left out, so its count can be short.", "Energies are from the valence-band top, and states are counted down to −12 eV, or −17 for Ba 5p. A shell may have gaps between its marks, so its centre is a mean and needn't be a level. Weight in a distant band can pull a mark far out, and the centre too.", "The shares of the highest filled and the lowest empty state are means over any states that are degenerate with them. Those within 0.3 eV can differ, since a flatter band nearby can outweigh that state.", "The rest of the states lies in shells that aren't named, such as most elements' outer s, or in no orbital, as between the atoms. Most metals' empty p shells aren't projected on, so their neighbours' counts and shares take in part of that weight.", "The empty d shell of Ba is projected on for the shares, and not for the counts.", "The d shell of Ba is wide enough to take in part of the neighbours' states, so its weight in the filled states can be too high.", "These states are calculated without spin–orbit coupling, which would split Ba 5p.", "The remaining notes are on the crystal's structure and ground state.", "The gap in r²SCAN is typically 20 to 30% too narrow, by our tests."], "structure": {"cell": {"a": 4.016, "c": 102.478}, "sites": [["Ba", "6c", 0, 0, 0.0498], ["Ba", "6c", 0, 0, 0.1435], ["Ba", "6c", 0, 0, 0.2543], ["Ba", "6c", 0, 0, 0.348], ["Ba", "6c", 0, 0, 0.4476], ["N", "3a", 0, 0, 0], ["N", "6c", 0, 0, 0.2044], ["N", "6c", 0, 0, 0.3978], ["Cl", "3b", 0, 0, 0.5], ["F", "6c", 0, 0, 0.0967], ["F", "6c", 0, 0, 0.3011]], "relaxed_in": "r²SCAN", "starting_structure": "a guess, made by putting other elements into another crystal's structure, and relaxing or resizing it with learned potentials"}, "values": {"filled_shells": {"Ba 5p": {"electrons_per_atom": 5.9, "centre_eV": -12.54, "lower_mark_eV": -13.6, "upper_mark_eV": -11.5}, "N 2p": {"electrons_per_atom": 4.8, "centre_eV": -0.41, "lower_mark_eV": -0.8, "upper_mark_eV": -0.1}, "Cl 3p": {"electrons_per_atom": 5.7, "centre_eV": -4.51, "lower_mark_eV": -4.9, "upper_mark_eV": -4.0}, "F 2p": {"electrons_per_atom": 5.7, "centre_eV": -5.64, "lower_mark_eV": -5.7, "upper_mark_eV": -5.6}}, "shares_within_0.3_eV_of_the_valence_band_top_percent": {"N 2p": 71, "Ba 5d": 21, "F 2p": 1, "the rest": 7}, "shares_within_0.3_eV_of_the_conduction_band_bottom_percent": {"Ba 5d": 98, "N 2p": 1, "the rest": 1}, "shares_of_the_highest_filled_state_percent": {"N 2p": 73, "Ba 5d": 16, "Cl 3p": 2, "F 2p": 1, "the rest": 8}, "shares_of_the_lowest_empty_state_percent": {"Ba 5d": 99, "the rest": 1}}, "ground_state": {"method": "r²SCAN", "program": "our DFT code", "energy_above_hull_meV_per_atom": 1, "magnetic_order": "none"}, "notes_on_the_results": {"notes": ["The highest energy at which Ba 5p holds most of the states is −12.03 eV, and the next band begins 1.50 eV above that."]}, "run_times": {"this_property": ["Our DFT code, r²SCAN single point with density of states, 2 runs (20 atoms, 7×7×7 k-mesh, 16×16×16 k-mesh for the density of states): 3.8 to 4.9 min each on 16 vCPUs (Intel Xeon).", "Of these, the runs added for the analysis of the shells (methods run: r²SCAN) used 61 vCPU-minutes.", "Of these, the runs added for the analysis of the band edges (methods run: r²SCAN) used 78 vCPU-minutes.", "A calculation may also rest on runs that weren't added for it."]}}